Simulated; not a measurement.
{"property": "ideal biaxial strength", "host": "SiC", "host_structure": "zinc-blende", "load": "biaxial tension in (1 1 0)", "series": ["Ideal strengths of zinc-blende SiC", "The ideal strength of zinc-blende crystals in biaxial tension in (1 1 0)"], "definition": "The crystal is stretched equally along x and y, in (1 1 0), as in a strained film. It is free along the normal, and its atoms relax. The stress is the mean of xx and yy. The x axis is along [0 0 1]. The ideal strength is the first peak of the true stress against the engineering strain, along a path that keeps the cell's periodicity and the symmetry that the load leaves. It is an upper bound for a crystal with no defects, and real ones usually fail far below it.", "method": "r²SCAN, PBEsol and RPBE each relaxed the crystal and followed its own path, in VASP 6.6.1 (a patched build), in a cell of 2 atoms with 13,824 k-points and Gaussian smearing of 0.1 eV. All values are from plane waves to 600 eV and the PAW datasets Si and C_GW_new. Stresses were corrected for the basis's Pulay stress. An optimiser of ours relaxed whatever the load's symmetry leaves free, until what was left should change the stress by about 1% or 0.02 GPa, though a point, even the peak, can be some 6% high where the crystal is about to give way. The highest point was then nudged, within that symmetry, and relaxed again more tightly. A fall of under 2% or 0.03 GPa isn't counted as a peak. The peak is the highest calculated point, so its strain can be off by half a step, and its stress can be about 2% low. HSE06 is a single point at r²SCAN's peak, on 343 k-points. Its stress is the slope of its energy along that path, with r²SCAN's change to the finer mesh added, so it only estimates its own peak. The runs had no spin. r²SCAN's path was tested near its highest stress, and further back if it was unstable there. The test took the phonons by finite displacements (Phonopy), at the 16 wavevectors of a supercell of 32 atoms with 108 k-points, and long waves in every direction from the elastic constants under that stress. It misses instabilities at other wavevectors, and any that has healed by that strain. Wavevectors are in the conventional cell's reciprocal vectors. Gaps are those on the k-mesh. There is no spin–orbit coupling, zero-point motion or temperature.", "known_errors": "Values of this sort haven't been checked against measurements. In a sample of cases, a finer k-mesh with less smearing moved most peaks by under 1%, but several metals' by up to 7%. Where a curve pauses, the mesh can also decide whether that pause counts as the first peak, and so change the value severalfold. Single points in a second code, our DFT code, on the same structures gave most peak stresses within 2%, and all over 1 GPa within 6%. Where PBEsol's peak was estimated in the same way as HSE06's, as a test, it missed that functional's own by 1% at the median, but by over 10% in a few cases.", "peak_stress_GPa": {"r2SCAN": 46.5, "PBEsol": 45.4, "RPBE": 41.1, "HSE06": 48.9}, "agreement": "The methods span 7.8 GPa, or 17% of their mean size.", "strain_at_the_peak_percent": {"r2SCAN": 18.0, "PBEsol": 18.0, "RPBE": 16.0}, "how_the_path_ends": {"r2SCAN, PBEsol and RPBE": "The stress passes through a smooth peak."}, "earlier_instability": "In r²SCAN no tested phonon or long wave is clearly unstable at a strain of 14.0%, where the stress is 97% of its highest.", "peak_stress_over_modulus_under_this_load_r2SCAN": 0.079, "unstrained_crystal": {"space_group": "F-43m (216)", "conventional_cell_to_which_the_indices_refer": {"r2SCAN": {"a_ang": 4.355}, "PBEsol": {"a_ang": 4.359}, "RPBE": {"a_ang": 4.399}}, "modulus_under_this_load_from_the_elastic_constants_r2SCAN_GPa": 590, "the_same_from_a_parabola_through_the_path's_first_three_points_r2SCAN_GPa": 590, "structure_r2SCAN": {"cell_ang": [[2.177, -1.54, 1.54], [2.177, 1.54, 1.54], [0.0, 0.0, 3.079]], "atoms_ang": ["Si 0.000 0.000 0.000", "C 1.089 0.000 1.540"]}}, "path_r2SCAN": {"columns": ["strain_percent", "stress_GPa", "energy_meV_per_atom", "volume_change_percent", "strain_along_z_percent", "the_Si–C_bond_that_stretches_most_ang", "gap_eV"], "rows": ["0.0 | 0.0 | 0.0 | 0.0 | 0.0 | 1.886 | 1.72", "0.8 | 4.59 | 2.4 | 1.4 | -0.2 | 1.899 | 1.66", "2.0 | 11.0 | 14.6 | 3.5 | -0.5 | 1.919 | 1.56", "4.0 | 20.4 | 56.3 | 7.3 | -0.8 | 1.955 | 1.43", "6.0 | 28.2 | 121.7 | 11.1 | -1.1 | 1.992 | 1.33", "8.0 | 34.5 | 207.4 | 15.1 | -1.3 | 2.033 | 1.26", "10.0 | 39.4 | 310.1 | 19.3 | -1.4 | 2.075 | 1.22", "12.0 | 42.9 | 426.4 | 23.6 | -1.5 | 2.12 | 1.22", "14.0 | 45.2 | 553.0 | 28.0 | -1.5 | 2.168 | 1.25", "16.0 | 46.4 | 687.0 | 32.5 | -1.5 | 2.219 | 1.31", "18.0 | 46.5 | 825.1 | 37.1 | -1.5 | 2.274 | 1.39", "20.0 | 45.6 | 964.5 | 41.9 | -1.5 | 2.332 | 0.95", "22.0 | 43.8 | 1102.1 | 46.7 | -1.4 | 2.394 | 0.47"]}, "tests_of_stability_r2SCAN": {"columns": ["strain_percent", "lowest_phonon", "stiffness_of_the_softest_long_wave_GPa"], "rows": ["14.0 | 6.89 THz at q = (0, 0, 1) | 44.4"]}, "path_PBEsol_strain_percent_and_stress_GPa": "0.0 0.03; 0.8 4.4; 2.0 10.5; 4.0 19.6; 6.0 27.2; 8.0 33.3; 10.0 38.1; 12.0 41.8; 14.0 44.0; 16.0 45.2; 18.0 45.4; 20.0 44.7; 22.0 43.2", "path_RPBE_strain_percent_and_stress_GPa": "0.0 0.0; 0.8 4.14; 2.0 9.92; 4.0 18.4; 6.0 25.4; 8.0 31.0; 10.0 35.3; 12.0 38.3; 14.0 40.3; 16.0 41.1; 18.0 41.1; 20.0 40.1", "at_the_highest_stress_r2SCAN": {"space_group": "Imm2 (44)", "stresses_xx_yy_zz_yz_xz_xy_GPa_tension_positive": [48.6, 44.4, -0.05, 0.0, 0.0, 0.0], "bonds_in_the_cell_with_their_lengths_unstrained_and_here_ang": ["2 Si–C: 1.89 to 2.27", "2 Si–C: 1.89 to 1.94"], "structure": {"cell_ang": [[2.569, -1.817, 1.517], [2.569, 1.817, 1.517], [0.0, 0.0, 3.033]], "atoms_ang": ["Si 0.041 0.000 0.000", "C 1.243 0.000 1.517"]}}, "gaps_there_on_HSE06's_mesh_eV": {"HSE06": 2.0, "r2SCAN": 1.39}, "run_times": ["r²SCAN relaxation of the crystal, in VASP (2 atoms): 84 s on 16 vCPUs (Intel Xeon).", "r²SCAN relaxations along the path, in VASP (2 atoms): 1,178 s on 16 vCPUs (AMD EPYC).", "HSE06 single point at the peak, in VASP (2 atoms): 100 s on 32 vCPUs (AMD EPYC).", "r²SCAN single point at the peak, in VASP (2 atoms): 12 s on 16 vCPUs (AMD EPYC).", "r²SCAN phonons and stiffness of the unstrained crystal, in VASP (32 atoms): 985 s on 32 vCPUs (AMD EPYC).", "r²SCAN phonons and stiffness of the strained crystal, in VASP (32 atoms): 1,277 s on 32 vCPUs (Intel Xeon).", "PBEsol relaxation of the crystal, in VASP (2 atoms): 13 s on 16 vCPUs (AMD EPYC).", "PBEsol relaxations along the path, in VASP (2 atoms): 470 s on 16 vCPUs (AMD EPYC).", "RPBE relaxation of the crystal, in VASP (2 atoms): 18 s on 16 vCPUs (AMD EPYC).", "RPBE relaxations along the path, in VASP (2 atoms): 569 s on 16 vCPUs (AMD EPYC)."]}